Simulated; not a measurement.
{"material": "R3m InSe(0001) on Pbcm PbO(100)", "family": "junctions of semiconductors and insulators", "design": {"substrate": "PbO", "film": "InSe R3m", "fit": 1}, "method": "One abrupt interface between two stoichiometric slabs in vacuum, at 0 K, with the film strained to the substrate. Indices are on the axes of each space group's standard setting. Each crystal was relaxed beforehand in r²SCAN+rVV10 in VASP. The learned potential PET-MAD ranked its faces and endings, and with D3 chose the arrangement, and but for magnetic metals and some other magnets set the film's thinning and inner displacements and each slab's far face, which DFT holds as they are. r²SCAN+rVV10 in our DFT code (PAW, 480 eV, dipole correction) relaxed up to 6 Å on each side of the interface, and the same atoms of each slab alone, for up to three pairs of endings. The values are those of the pair with the highest work of separation less the cost of its two cuts, which is the potential's less what the bare slabs gain in DFT. Band edges are those of the unstrained bulk crystals in HSE06, plus any spin–orbit shift from r²SCAN in VASP, lined up by the atoms' potentials in each slab's middle, and followed to the interface along any field there.", "check_against_measurements": {"summary": "The valence offsets were compared with published measurements on 103 pairs, whatever face was measured, and the conduction offsets on 40, many of them derived from measured gaps. They were 0.91 and 0.93 eV off (root mean square). Half of the valence offsets were within 0.38 eV, but 19 missed by over 1 eV, and the worst by 3.9 eV. Sorted afterwards, those with a face that is said to be made neutral by a partly filled plane, or with a warning of a field, did no better than predicting no change, and those with a gap of over 6 eV were about 1.2 eV off. The work and the dipole are unchecked. About a fifth of the library was added after this comparison: most of its magnets, ordered alloys and semimetals, every crystal of over 24 atoms, and those with Pr, Nd or a noble gas.", "properties": {"valence offset": {"bar": "missed, with a mean error in a change of 0.92 eV, against a bar of 0.35 and 1.76 for predicting no change", "least_change_taken_as_resolved": "0.95 eV"}, "conduction offset": {"bar": "missed, with a mean error in a change of 0.70 eV, against a bar of 0.35 and 1.42 for predicting no change", "least_change_taken_as_resolved": "0.95 eV"}}}, "known_limit": "Our DFT code often warns that a k-mesh, which is shifted off Γ, lacks the crystal's symmetry. For 107 bulk crystals with that warning, the HSE06 gaps were within 0.1 eV of VASP's. Its effect on the slabs is untested.", "warnings": ["Nothing tests how far the two crystals would react in time, or whether this interface could be grown. Other faces, endings or oxygen contents can give very different values."], "substrate": {"formula": "PbO", "space_group": "Pbcm", "lattice_lengths_A": [5.915, 5.502, 4.724], "face": "(100)", "cells_in_the_ending": 1, "outer_planes_before_relaxing": "Pb₂, O₂ at 0.6 Å, O₂ at 2.2 Å, Pb₂ at 2.7 Å", "on_the_relaxed_bare_face": "each element's outermost atom lies at a depth of 0.0 Å for Pb and 0.6 Å for O", "hse06_gap_eV": 2.9, "r2scan_rvv10_gap_without_spin_orbit_coupling_eV": 2.45, "spin_orbit_coupling_included": true, "bare_ionisation_energy_eV": 5.44, "bare_electron_affinity_eV": 2.54}, "film": {"formula": "InSe", "space_group": "R3m", "lattice_lengths_A": [4.022, 4.022, 25.297], "face": "(0001)", "cells_in_the_ending": 1, "outer_planes_before_relaxing": "Se, In at 1.3 Å", "on_the_relaxed_bare_face": "each element's outermost atom lies at a depth of 0.0 Å for Se and 1.2 Å for In", "note": "The lattice lengths are the unstrained crystal's, and the bare levels the strained film's.", "hse06_gap_eV": 1.12, "r2scan_rvv10_gap_without_spin_orbit_coupling_eV": 0.8, "spin_orbit_coupling_included": true, "bare_ionisation_energy_eV": 5.72, "bare_electron_affinity_eV": 4.6}, "fit": "7 cells of InSe(0001) on 4 of PbO(100), with [5-4-10] along [01-2], in 104.0 Å² and 212 atoms; the film is strained by +3.4% and +2.5% in the plane and −1.9% along its normal", "values": {"valence_offset_eV": -0.05, "conduction_offset_eV": -1.82, "work_of_separation_J_per_m2": 0.28, "shortest_distance_across_A": 3.75, "interface_dipole_eV": 0.23, "alignment": "between types I and II, as the two valence edges are nearly level"}, "standard_errors": {}, "definitions": {"valence_offset_eV": "The film's valence edge less the substrate's.", "conduction_offset_eV": "The film's conduction edge less the substrate's.", "work_of_separation_J_per_m2": "The energy to part the interface into two relaxed slabs, with the film still strained.", "shortest_distance_across_A": "The shortest distance between an atom of the substrate and one of the film.", "interface_dipole_eV": "How far joining raises the film's levels against the substrate's, from where a common vacuum level puts them."}, "search": ["the learned potential PET-MAD, with D3's dispersion, relaxed 32 placings, and has a work of separation of 0.34 J/m² for this one", "PbO ends, before relaxing and in one cell of its face, in Pb₂, O₂ at 0.6 Å, O₂ at 2.2 Å, Pb₂ at 2.7 Å", "InSe ends, before relaxing and in one cell of its face, in Se, In at 1.3 Å"], "other_endings": [], "bonding": "shortest distance across 3.75 Å (Se–Pb, the film's atom first); contacts within 1.17 times their covalent radii and 0.7 Å of both atoms' shortest: none", "structure": {"cell_A": [[9.448, 5.502, 0.0], [-9.448, 5.502, 0.0], [0.0, 0.0, 60.48]], "symbols": "Pb Pb O O O O Pb Pb Pb Pb O O O O Pb Pb Pb Pb O O O O Pb Pb Pb Pb O O O O Pb Pb Pb Pb O O O O Pb Pb Pb Pb O O O O Pb Pb Pb Pb O O O O Pb Pb Pb Pb O O O O Pb Pb Pb Pb O O O O Pb Pb Pb Pb O O O O Pb Pb Pb Pb O O O O Pb Pb Pb Pb O O O O Pb Pb Pb Pb O O O O Pb Pb Pb Pb O O O O Pb Pb Pb Pb O O O O Pb Pb Pb Pb O O O O Pb Pb Se In In Se Se In In Se Se In In Se Se In In Se Se In In Se Se In In Se Se In In Se Se In In Se Se In In Se Se In In Se Se In In Se Se In In Se Se In In Se Se In In Se Se In In Se Se In In Se Se In In Se Se In In Se Se In In Se Se In In Se Se In In Se", "substrate_atoms": 128, "positions_from_the_learned_potential_A": [[-1.17, 8.29, 7.45], [5.92, 5.42, 7.45], [8.28, 4.98, 8.01], [-3.53, 8.73, 8.01], [-3.53, 5.99, 9.6], [-1.17, 7.73, 9.61], [-3.53, 8.17, 10.17], [-1.17, 5.54, 10.17], [-1.18, 8.31, 13.38], [5.9, 5.44, 13.38], [8.27, 5.0, 13.95], [-3.54, 8.76, 13.95], [-3.54, 6.01, 15.54], [-1.18, 7.75, 15.54], [-3.54, 8.2, 16.11], [-1.18, 5.56, 16.11], [-1.18, 8.31, 19.29], [5.9, 5.44, 19.29], [8.27, 5.0, 19.86], [-3.54, 8.76, 19.86], [-3.54, 6.01, 21.46], [-1.18, 7.75, 21.46], [-3.54, 8.2, 22.03], [-1.18, 5.56, 22.03], [-1.19, 8.28, 25.26], [5.89, 5.42, 25.23], [8.26, 4.96, 25.79], [-3.55, 8.74, 25.79], [-3.55, 5.99, 27.4], [-1.19, 7.73, 27.41], [-3.57, 8.18, 27.97], [-1.19, 5.53, 27.96], [3.55, 2.79, 7.45], [1.19, 5.42, 7.45], [3.56, 4.98, 8.01], [1.19, 3.23, 8.01], [-8.26, 5.99, 9.6], [3.56, 2.22, 9.61], [1.2, 2.67, 10.17], [-5.89, 5.54, 10.17], [3.54, 2.81, 13.38], [1.18, 5.44, 13.38], [3.54, 5.0, 13.95], [1.18, 3.25, 13.95], [-8.27, 6.01, 15.54], [3.54, 2.25, 15.54], [1.18, 2.69, 16.11], [-5.9, 5.56, 16.11], [3.54, 2.81, 19.29], [1.18, 5.44, 19.29], [3.54, 5.0, 19.86], [1.18, 3.25, 19.86], [-8.27, 6.01, 21.46], [3.54, 2.25, 21.46], [1.18, 2.69, 22.03], [-5.9, 5.56, 22.03], [3.53, 2.78, 25.23], [1.17, 5.42, 25.23], [3.54, 4.96, 25.77], [1.17, 3.24, 25.77], [-8.29, 5.99, 27.41], [3.52, 2.23, 27.38], [1.15, 2.7, 27.95], [-5.94, 5.55, 27.97], [3.55, 8.29, 7.45], [-8.25, 5.42, 7.45], [-5.89, 4.98, 8.01], [1.19, 8.73, 8.01], [1.19, 5.99, 9.6], [3.56, 7.73, 9.61], [1.2, 8.17, 10.17], [3.56, 5.54, 10.17], [3.54, 8.31, 13.38], [-8.27, 5.44, 13.38], [-5.9, 5.0, 13.95], [1.18, 8.76, 13.95], [1.18, 6.01, 15.54], [3.54, 7.75, 15.54], [1.18, 8.2, 16.11], [3.54, 5.56, 16.11], [3.54, 8.31, 19.29], [-8.27, 5.44, 19.29], [-5.9, 5.0, 19.86], [1.18, 8.76, 19.86], [1.18, 6.01, 21.46], [3.54, 7.75, 21.46], [1.18, 8.2, 22.03], [3.54, 5.56, 22.03], [3.53, 8.29, 25.24], [-8.29, 5.43, 25.26], [-5.92, 4.97, 25.8], [1.18, 8.75, 25.8], [1.18, 5.99, 27.37], [3.54, 7.72, 27.39], [1.18, 8.17, 27.97], [3.53, 5.52, 27.95], [-1.17, 2.79, 7.45], [-3.53, 5.42, 7.45], [-1.17, 4.98, 8.01], [-3.53, 3.23, 8.01], [5.92, 5.99, 9.6], [-1.17, 2.22, 9.61], [-3.53, 2.67, 10.17], [8.28, 5.54, 10.17], [-1.18, 2.81, 13.38], [-3.54, 5.44, 13.38], [-1.18, 5.0, 13.95], [-3.54, 3.25, 13.95], [5.9, 6.01, 15.54], [-1.18, 2.25, 15.54], [-3.54, 2.69, 16.11], [8.27, 5.56, 16.11], [-1.18, 2.81, 19.29], [-3.54, 5.44, 19.29], [-1.18, 5.0, 19.86], [-3.54, 3.25, 19.86], [5.9, 6.01, 21.46], [-1.18, 2.25, 21.46], [-3.54, 2.69, 22.03], [8.27, 5.56, 22.03], [-1.2, 2.8, 25.22], [-3.56, 5.44, 25.26], [-1.19, 4.98, 25.79], [-3.55, 3.25, 25.79], [5.89, 5.99, 27.37], [-1.19, 2.23, 27.36], [-3.56, 2.68, 27.95], [8.23, 5.54, 27.96], [-4.36, 8.24, 53.03], [-2.1, 9.03, 51.83], [-2.11, 9.04, 49.03], [3.74, 6.68, 47.82], [-2.1, 9.03, 44.75], [5.55, 5.11, 43.55], [5.54, 5.11, 40.76], [-2.11, 9.04, 39.55], [5.54, 5.1, 36.49], [7.8, 5.9, 35.3], [-0.29, 7.45, 32.49], [5.56, 5.11, 31.26], [1.04, 3.52, 53.03], [3.3, 4.32, 51.83], [3.29, 4.33, 49.03], [-0.31, 7.46, 47.82], [3.29, 4.32, 44.75], [1.5, 5.89, 43.55], [1.49, 5.9, 40.76], [3.29, 4.32, 39.55], [1.49, 5.89, 36.49], [3.75, 6.68, 35.3], [-4.34, 8.26, 32.49], [1.49, 5.88, 31.25], [-7.05, 5.1, 53.03], [-4.8, 5.89, 51.83], [-4.81, 5.9, 49.03], [1.04, 3.53, 47.82], [-4.8, 5.89, 44.75], [2.85, 1.96, 43.55], [2.84, 1.97, 40.76], [-4.81, 5.89, 39.55], [2.84, 1.96, 36.49], [-4.35, 8.25, 35.3], [-3.0, 4.3, 32.47], [2.86, 1.95, 31.27], [-3.01, 4.31, 53.03], [-0.75, 5.1, 51.83], [-0.76, 5.11, 49.03], [-4.36, 8.25, 47.82], [-0.76, 5.1, 44.75], [-2.55, 6.68, 43.55], [-2.56, 6.68, 40.76], [-0.76, 5.11, 39.55], [-2.55, 6.68, 36.49], [-0.3, 7.47, 35.3], [1.05, 3.53, 32.48], [-2.56, 6.67, 31.28], [7.79, 5.88, 53.03], [0.6, 1.17, 51.83], [0.59, 1.18, 49.03], [-3.01, 4.32, 47.82], [0.59, 1.17, 44.75], [-1.2, 2.75, 43.55], [-1.21, 2.75, 40.76], [0.59, 1.18, 39.55], [-1.21, 2.75, 36.49], [1.05, 3.54, 35.29], [-7.03, 5.11, 32.51], [-1.19, 2.72, 31.24], [-0.31, 7.46, 53.03], [1.95, 8.25, 51.83], [1.94, 8.26, 49.03], [7.79, 5.89, 47.82], [1.94, 8.25, 44.75], [0.15, 9.82, 43.55], [0.14, 9.83, 40.76], [1.94, 8.25, 39.55], [0.14, 9.82, 36.49], [-7.05, 5.11, 35.3], [3.75, 6.66, 32.5], [0.16, 9.82, 31.3], [3.74, 6.67, 53.03], [6.0, 7.46, 51.83], [5.99, 7.47, 49.03], [-7.06, 5.11, 47.82], [5.99, 7.46, 44.75], [-5.25, 3.54, 43.55], [-5.26, 3.54, 40.76], [5.99, 7.46, 39.55], [-5.25, 3.53, 36.49], [-3.0, 4.32, 35.29], [7.81, 5.89, 32.51], [-5.27, 3.51, 31.28]], "relaxed_positions_A": [[-1.17, 8.29, 7.45], [5.92, 5.42, 7.45], [8.28, 4.98, 8.01], [-3.53, 8.73, 8.01], [-3.53, 5.99, 9.6], [-1.17, 7.73, 9.61], [-3.53, 8.17, 10.17], [-1.17, 5.54, 10.17], [-1.18, 8.31, 13.38], [5.9, 5.44, 13.38], [8.27, 5.0, 13.95], [-3.54, 8.76, 13.95], [-3.54, 6.01, 15.54], [-1.18, 7.75, 15.54], [-3.54, 8.2, 16.11], [-1.18, 5.56, 16.11], [-1.18, 8.31, 19.29], [5.9, 5.44, 19.29], [8.27, 5.0, 19.86], [-3.54, 8.76, 19.86], [-3.54, 6.01, 21.46], [-1.18, 7.75, 21.46], [-3.54, 8.2, 22.03], [-1.18, 5.56, 22.03], [-1.18, 8.29, 25.26], [5.9, 5.41, 25.23], [8.26, 4.97, 25.82], [-3.55, 8.73, 25.81], [-3.55, 5.99, 27.41], [-1.19, 7.73, 27.42], [-3.56, 8.18, 27.97], [-1.18, 5.54, 27.96], [3.55, 2.79, 7.45], [1.19, 5.42, 7.45], [3.56, 4.98, 8.01], [1.19, 3.23, 8.01], [-8.26, 5.99, 9.6], [3.56, 2.22, 9.61], [1.2, 2.67, 10.17], [-5.89, 5.54, 10.17], [3.54, 2.81, 13.38], [1.18, 5.44, 13.38], [3.54, 5.0, 13.95], [1.18, 3.25, 13.95], [-8.27, 6.01, 15.54], [3.54, 2.25, 15.54], [1.18, 2.69, 16.11], [-5.9, 5.56, 16.11], [3.54, 2.81, 19.29], [1.18, 5.44, 19.29], [3.54, 5.0, 19.86], [1.18, 3.25, 19.86], [-8.27, 6.01, 21.46], [3.54, 2.25, 21.46], [1.18, 2.69, 22.03], [-5.9, 5.56, 22.03], [3.53, 2.79, 25.23], [1.17, 5.42, 25.23], [3.53, 4.97, 25.79], [1.17, 3.23, 25.79], [-8.28, 5.99, 27.41], [3.52, 2.23, 27.39], [1.15, 2.68, 27.95], [-5.93, 5.56, 27.97], [3.55, 8.29, 7.45], [-8.25, 5.42, 7.45], [-5.89, 4.98, 8.01], [1.19, 8.73, 8.01], [1.19, 5.99, 9.6], [3.56, 7.73, 9.61], [1.2, 8.17, 10.17], [3.56, 5.54, 10.17], [3.54, 8.31, 13.38], [-8.27, 5.44, 13.38], [-5.9, 5.0, 13.95], [1.18, 8.76, 13.95], [1.18, 6.01, 15.54], [3.54, 7.75, 15.54], [1.18, 8.2, 16.11], [3.54, 5.56, 16.11], [3.54, 8.31, 19.29], [-8.27, 5.44, 19.29], [-5.9, 5.0, 19.86], [1.18, 8.76, 19.86], [1.18, 6.01, 21.46], [3.54, 7.75, 21.46], [1.18, 8.2, 22.03], [3.54, 5.56, 22.03], [3.53, 8.3, 25.25], [-8.28, 5.42, 25.26], [-5.92, 4.98, 25.83], [1.17, 8.74, 25.83], [1.18, 5.98, 27.38], [3.54, 7.73, 27.4], [1.19, 8.16, 27.98], [3.54, 5.53, 27.95], [-1.17, 2.79, 7.45], [-3.53, 5.42, 7.45], [-1.17, 4.98, 8.01], [-3.53, 3.23, 8.01], [5.92, 5.99, 9.6], [-1.17, 2.22, 9.61], [-3.53, 2.67, 10.17], [8.28, 5.54, 10.17], [-1.18, 2.81, 13.38], [-3.54, 5.44, 13.38], [-1.18, 5.0, 13.95], [-3.54, 3.25, 13.95], [5.9, 6.01, 15.54], [-1.18, 2.25, 15.54], [-3.54, 2.69, 16.11], [8.27, 5.56, 16.11], [-1.18, 2.81, 19.29], [-3.54, 5.44, 19.29], [-1.18, 5.0, 19.86], [-3.54, 3.25, 19.86], [5.9, 6.01, 21.46], [-1.18, 2.25, 21.46], [-3.54, 2.69, 22.03], [8.27, 5.56, 22.03], [-1.2, 2.8, 25.22], [-3.56, 5.43, 25.25], [-1.2, 4.98, 25.81], [-3.56, 3.24, 25.81], [5.89, 5.99, 27.38], [-1.19, 2.23, 27.37], [-3.55, 2.67, 27.96], [8.24, 5.55, 27.96], [-4.36, 8.24, 53.0], [-2.1, 9.03, 51.79], [-2.11, 9.04, 48.99], [3.74, 6.68, 47.79], [-2.11, 9.03, 44.72], [5.55, 5.11, 43.52], [5.54, 5.11, 40.73], [-2.11, 9.03, 39.52], [5.54, 5.1, 36.45], [7.8, 5.9, 35.26], [-0.29, 7.46, 32.47], [5.56, 5.11, 31.25], [1.04, 3.52, 53.0], [3.3, 4.31, 51.79], [3.29, 4.32, 48.99], [-0.31, 7.46, 47.79], [3.29, 4.32, 44.72], [1.5, 5.89, 43.52], [1.49, 5.9, 40.73], [3.29, 4.32, 39.52], [1.49, 5.89, 36.45], [3.75, 6.68, 35.26], [-4.34, 8.26, 32.47], [1.49, 5.89, 31.24], [-7.05, 5.09, 53.0], [-4.8, 5.89, 51.79], [-4.81, 5.9, 48.99], [1.04, 3.53, 47.79], [-4.8, 5.89, 44.72], [2.85, 1.96, 43.52], [2.84, 1.97, 40.73], [-4.81, 5.89, 39.52], [2.84, 1.96, 36.45], [-4.35, 8.25, 35.26], [-3.0, 4.3, 32.45], [2.86, 1.95, 31.26], [-3.01, 4.31, 53.0], [-0.75, 5.1, 51.79], [-0.76, 5.11, 48.99], [-4.36, 8.25, 47.79], [-0.76, 5.1, 44.72], [-2.55, 6.68, 43.52], [-2.56, 6.68, 40.73], [-0.76, 5.1, 39.52], [-2.56, 6.67, 36.45], [-0.3, 7.46, 35.26], [1.05, 3.53, 32.45], [-2.55, 6.67, 31.27], [7.79, 5.88, 53.0], [0.6, 1.17, 51.79], [0.59, 1.18, 48.99], [-3.01, 4.32, 47.79], [0.59, 1.17, 44.72], [-1.2, 2.75, 43.52], [-1.21, 2.75, 40.73], [0.59, 1.17, 39.52], [-1.21, 2.74, 36.45], [1.05, 3.54, 35.25], [-7.04, 5.1, 32.48], [-1.2, 2.73, 31.23], [-0.31, 7.45, 53.0], [1.95, 8.24, 51.79], [1.94, 8.25, 48.99], [7.79, 5.89, 47.79], [1.94, 8.25, 44.72], [0.15, 9.82, 43.52], [0.14, 9.83, 40.73], [1.94, 8.25, 39.52], [0.14, 9.82, 36.45], [-7.05, 5.11, 35.26], [3.75, 6.67, 32.46], [0.15, 9.82, 31.29], [3.74, 6.67, 53.0], [6.0, 7.46, 51.79], [5.99, 7.47, 48.99], [-7.06, 5.1, 47.79], [5.99, 7.46, 44.72], [-5.25, 3.53, 43.52], [-5.26, 3.54, 40.73], [5.99, 7.46, 39.52], [-5.25, 3.53, 36.45], [-3.0, 4.32, 35.25], [7.8, 5.9, 32.47], [-5.26, 3.52, 31.26]], "largest_force_eV_per_A": 0.041}, "run_times": ["structure search with the learned potential PET-MAD and D3 (212 atoms): 247 s on 16 vCPUs (Intel Xeon).", "r²SCAN+rVV10 potentials and edges of a bulk crystal in our DFT code, 2 runs (4 to 8 atoms): 3 to 8 s each on 16 vCPUs (AMD EPYC, Intel Xeon).", "HSE06 band edges of a bulk crystal in our DFT code, 2 runs (4 to 8 atoms): 5 to 13 s each on 16 vCPUs (AMD EPYC).", "r²SCAN+rVV10 relaxation of a slab in our DFT code, 3 runs (84 to 212 atoms): 82 to 725 s each on 16 vCPUs (AMD EPYC).", "r²SCAN+rVV10 single point of a slab in our DFT code, 3 runs (84 to 212 atoms): 43 to 395 s each on 16 vCPUs (AMD EPYC, Intel Xeon)."]}